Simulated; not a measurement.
{"material": "P2₁3 OsSi(110) on P3₂21 SiO₂(01-11)", "family": "junctions of semiconductors and insulators", "design": {"substrate": "SiO2", "film": "OsSi", "fit": 1}, "method": "One abrupt interface between two stoichiometric slabs in vacuum, at 0 K, with the film strained to the substrate. Indices are on the axes of each space group's standard setting. Each crystal was relaxed beforehand in r²SCAN+rVV10 in VASP. The learned potential PET-MAD ranked its faces and endings, and with D3 chose the arrangement, and but for magnetic metals and some other magnets set the film's thinning and inner displacements and each slab's far face, which DFT holds as they are. r²SCAN+rVV10 in our DFT code (PAW, 480 eV, dipole correction) relaxed up to 6 Å on each side of the interface, and the same atoms of each slab alone, for up to three pairs of endings. The values are those of the pair with the highest work of separation less the cost of its two cuts, which is the potential's less what the bare slabs gain in DFT. Band edges are those of the unstrained bulk crystals in HSE06, plus any spin–orbit shift from r²SCAN in VASP, lined up by the atoms' potentials in each slab's middle, and followed to the interface along any field there.", "check_against_measurements": {"summary": "The valence offsets were compared with published measurements on 103 pairs, whatever face was measured, and the conduction offsets on 40, many of them derived from measured gaps. They were 0.91 and 0.93 eV off (root mean square). Half of the valence offsets were within 0.38 eV, but 19 missed by over 1 eV, and the worst by 3.9 eV. Sorted afterwards, those with a face that is said to be made neutral by a partly filled plane, or with a warning of a field, did no better than predicting no change, and those with a gap of over 6 eV were about 1.2 eV off. The work and the dipole are unchecked. About a fifth of the library was added after this comparison: most of its magnets, ordered alloys and semimetals, every crystal of over 24 atoms, and those with Pr, Nd or a noble gas.", "properties": {"valence offset": {"bar": "missed, with a mean error in a change of 0.92 eV, against a bar of 0.35 and 1.76 for predicting no change", "least_change_taken_as_resolved": "0.95 eV"}, "conduction offset": {"bar": "missed, with a mean error in a change of 0.70 eV, against a bar of 0.35 and 1.42 for predicting no change", "least_change_taken_as_resolved": "0.95 eV"}}}, "warnings": ["Nothing tests how far the two crystals would react in time, or whether this interface could be grown. Other faces, endings or oxygen contents can give very different values."], "caution": "Some of these results are doubtful; see the notes after them.", "substrate": {"formula": "SiO2", "space_group": "P3_221", "lattice_lengths_A": [4.874, 4.874, 5.383], "face": "(01-11)", "cells_in_the_ending": 1, "outer_planes_before_relaxing": "O, SiO at 0.9 Å, SiO₂ at 1.3 Å, SiO at 1.7 Å", "on_the_relaxed_bare_face": "each element's outermost atom lies at a depth of 0.0 Å for O and 0.9 Å for Si", "hse06_gap_eV": 7.86, "r2scan_rvv10_gap_without_spin_orbit_coupling_eV": 6.59, "spin_orbit_coupling_included": false, "bare_ionisation_energy_eV": 9.22, "bare_electron_affinity_eV": 1.36}, "film": {"formula": "OsSi", "space_group": "P2_13", "lattice_lengths_A": [4.744, 4.744, 4.744], "face": "(110)", "cells_in_the_ending": 1, "outer_planes_before_relaxing": "Si, OsSi at 0.6 Å, Os₂ at 1.4 Å, OsSi at 2.3 Å", "on_the_relaxed_bare_face": "each element's outermost atom lies at a depth of 0.0 Å for Si and 0.7 Å for Os", "note": "The lattice lengths are the unstrained crystal's, and the bare levels the strained film's.", "hse06_gap_eV": 0.79, "r2scan_rvv10_gap_without_spin_orbit_coupling_eV": 0.62, "spin_orbit_coupling_included": true, "bare_ionisation_energy_eV": 5.36, "bare_electron_affinity_eV": 4.56}, "fit": "2 cells of OsSi(110) on 2 of SiO₂(01-11), with [001] along [2-1-10], in 66.7 Å² and 220 atoms; the film is strained by +2.7% and +1.9% in the plane and −1.5% along its normal", "values": {"valence_offset_eV": 4.4, "conduction_offset_eV": -2.67, "work_of_separation_J_per_m2": 1.41, "shortest_distance_across_A": 1.67, "interface_dipole_eV": 0.53, "alignment": "straddling (type I), with the lower conduction edge in OsSi and the higher valence edge in OsSi"}, "standard_errors": {"valence_offset_eV": 0.13, "conduction_offset_eV": 0.13, "interface_dipole_eV": 0.13}, "definitions": {"valence_offset_eV": "The film's valence edge less the substrate's.", "conduction_offset_eV": "The film's conduction edge less the substrate's.", "work_of_separation_J_per_m2": "The energy to part the interface into two relaxed slabs, with the film still strained.", "shortest_distance_across_A": "The shortest distance between an atom of the substrate and one of the film.", "interface_dipole_eV": "How far joining raises the film's levels against the substrate's, from where a common vacuum level puts them.", "standard_errors": "Rough allowances for tied endings, a field in a slab, charge in r²SCAN's bands or a semimetal's gap on the k-mesh. They aren't statistical, and leave out the method's own error."}, "search": ["the learned potential PET-MAD, with D3's dispersion, relaxed 32 placings, and has a work of separation of 1.46 J/m² for this one", "SiO₂ ends, before relaxing and in one cell of its face, in O, SiO at 0.9 Å, SiO₂ at 1.3 Å, SiO at 1.7 Å", "OsSi ends, before relaxing and in one cell of its face, in Si, OsSi at 0.6 Å, Os₂ at 1.4 Å, OsSi at 2.3 Å", "OsSi is chiral, and the search may have laid it in either hand"], "other_endings": [], "bonding": "shortest distance across 1.67 Å (Si–O, the film's atom first); contacts within 1.17 times their covalent radii and 0.7 Å of both atoms' shortest: Si–O 3.0 per nm² at 1.67–1.71 Å, Os–O 1.5 per nm² at 2.38 Å, Os–Si 3.0 per nm² at 2.46–2.52 Å", "structure": {"cell_A": [[4.874, 0.0, 0.0], [0.0, 13.681, 0.0], [0.0, 0.0, 56.0]], "symbols": "O Si O O Si O O Si O O Si O O Si O O Si O O Si O O Si O O Si O O Si O O Si O O Si O O Si O O Si O O Si O O Si O O Si O O Si O O Si O O Si O O Si O O Si O O Si O O Si O O Si O O Si O O Si O O Si O O Si O O Si O O Si O O Si O O Si O O Si O O Si O O Si O Si Os Si Os Os Os Si Si Si Os Si Os Os Os Si Si Si Os Si Os Os Os Si Si Si Os Si Os Os Os Si Si Si Os Si Os Os Os Si Si Si Os Si Os Os Os Si Si Si Os Si Os Os Os Si Si Si Os Si Os Os Os Si Si Si Os Si Os Os Os Si Si Si Os Si Os Os Os Si Si Si Os Si Os Os Os Si Si Si Os Si Os Os Os Si Si Si Os Si Os Os Os Si Si Si Os Si Os Os Os Si Si", "substrate_atoms": 108, "positions_from_the_learned_potential_A": [[3.54, 5.48, 6.76], [3.81, 0.56, 8.73], [1.81, 3.47, 7.56], [4.76, 1.62, 8.03], [2.73, 4.82, 7.88], [2.3, 0.99, 8.58], [1.65, 5.86, 8.67], [1.31, 2.27, 8.45], [3.58, 4.31, 9.24], [1.1, 2.71, 10.01], [3.59, 4.7, 10.77], [4.15, 0.84, 10.68], [4.59, 5.97, 11.05], [0.17, 2.24, 11.2], [2.18, 5.14, 11.4], [4.02, 3.39, 11.63], [1.16, 6.33, 11.62], [1.11, 1.92, 12.46], [1.11, 6.65, 13.2], [1.13, 2.18, 14.05], [4.11, 5.11, 14.2], [2.09, 3.44, 14.37], [0.17, 6.4, 14.49], [4.53, 2.52, 14.6], [1.67, 0.85, 14.78], [3.57, 3.78, 14.92], [1.11, 6.16, 15.78], [3.54, 4.04, 16.52], [1.13, 6.42, 17.37], [1.67, 2.51, 17.52], [4.53, 0.84, 17.7], [2.61, 3.8, 17.81], [4.53, 6.76, 17.93], [1.67, 5.08, 18.1], [1.13, 1.18, 18.25], [3.54, 3.55, 19.1], [1.11, 1.44, 19.84], [3.61, 3.84, 20.68], [1.76, 6.78, 20.97], [4.56, 5.11, 21.01], [0.12, 1.18, 21.1], [2.11, 4.15, 21.18], [4.14, 2.51, 21.41], [1.18, 5.4, 21.54], [0.9, 0.83, 22.47], [1.18, 5.52, 23.16], [0.96, 1.16, 24.05], [3.95, 4.05, 23.98], [1.97, 2.4, 24.21], [0.08, 5.28, 24.28], [4.42, 1.59, 24.74], [4.1, 6.61, 24.57], [3.34, 2.86, 24.94], [0.81, 4.91, 25.72], [1.11, 12.32, 6.76], [1.37, 7.4, 8.73], [4.25, 10.31, 7.56], [2.32, 8.46, 8.03], [0.29, 11.66, 7.88], [4.74, 7.83, 8.58], [4.08, 12.7, 8.67], [3.75, 9.11, 8.45], [1.14, 11.15, 9.24], [3.54, 9.55, 10.01], [1.16, 11.54, 10.77], [1.71, 7.68, 10.68], [2.15, 12.81, 11.05], [2.61, 9.08, 11.2], [4.62, 11.98, 11.4], [1.58, 10.23, 11.63], [3.6, 13.17, 11.62], [3.54, 8.76, 12.46], [3.54, 13.49, 13.2], [3.57, 9.02, 14.05], [1.67, 11.96, 14.2], [4.53, 10.28, 14.37], [2.61, 13.24, 14.49], [2.09, 9.36, 14.6], [4.11, 7.69, 14.78], [1.13, 10.62, 14.92], [3.54, 13.0, 15.78], [1.11, 10.88, 16.52], [3.57, 13.26, 17.37], [4.11, 9.35, 17.52], [2.09, 7.68, 17.7], [0.17, 10.64, 17.81], [2.09, 13.6, 17.93], [4.11, 11.92, 18.1], [3.57, 8.02, 18.25], [1.11, 10.39, 19.1], [3.54, 8.28, 19.84], [1.09, 10.67, 20.69], [4.03, 13.61, 20.77], [2.03, 11.94, 21.01], [2.65, 8.11, 21.17], [4.48, 11.02, 21.22], [1.65, 9.35, 21.41], [3.52, 12.28, 21.52], [3.64, 8.03, 22.46], [3.47, 12.56, 23.13], [3.65, 8.08, 24.08], [1.57, 10.9, 24.02], [4.64, 9.2, 24.72], [2.48, 12.19, 24.35], [2.18, 8.4, 24.66], [1.57, 13.49, 24.75], [1.27, 9.69, 25.12], [3.42, 11.65, 25.61], [2.05, 2.95, 49.24], [4.64, 3.75, 48.63], [1.1, 5.75, 48.58], [1.1, 1.2, 47.86], [3.47, 6.25, 47.87], [2.21, 3.82, 47.05], [3.65, 1.77, 47.32], [4.42, 4.59, 46.46], [2.0, 6.44, 46.03], [4.64, 0.47, 45.42], [1.22, 2.35, 45.43], [0.99, 4.7, 44.62], [3.42, 3.02, 44.59], [2.23, 0.43, 43.81], [3.64, 5.33, 43.79], [4.41, 1.32, 43.22], [1.97, 3.01, 42.73], [4.66, 3.9, 42.13], [1.19, 5.84, 42.14], [0.97, 1.29, 41.34], [3.41, 6.46, 41.3], [2.23, 3.85, 40.51], [3.64, 1.91, 40.49], [4.41, 4.74, 39.92], [1.97, 6.43, 39.42], [4.66, 0.48, 38.83], [1.19, 2.42, 38.84], [0.97, 4.71, 38.04], [3.41, 3.04, 38.0], [2.23, 0.43, 37.21], [3.64, 5.33, 37.19], [4.41, 1.32, 36.61], [1.97, 3.01, 36.12], [4.66, 3.9, 35.52], [1.19, 5.84, 35.54], [0.97, 1.29, 34.73], [3.41, 6.46, 34.69], [2.23, 3.85, 33.9], [3.64, 1.91, 33.88], [4.41, 4.74, 33.31], [1.97, 6.43, 32.82], [4.66, 0.48, 32.22], [1.19, 2.42, 32.24], [0.99, 4.73, 31.45], [3.44, 3.05, 31.38], [2.22, 0.45, 30.66], [3.68, 5.39, 30.56], [4.5, 1.3, 30.01], [2.12, 3.09, 29.47], [4.83, 3.91, 28.94], [1.25, 5.95, 28.86], [1.13, 1.39, 28.17], [3.51, 6.5, 28.28], [2.49, 3.8, 27.15], [3.72, 1.84, 27.49], [4.5, 4.95, 26.91], [2.05, 9.79, 49.24], [4.64, 10.59, 48.63], [1.1, 12.59, 48.58], [1.1, 8.05, 47.86], [3.47, 13.09, 47.87], [2.21, 10.66, 47.05], [3.65, 8.61, 47.32], [4.42, 11.44, 46.46], [2.0, 13.28, 46.03], [4.64, 7.32, 45.42], [1.22, 9.19, 45.43], [0.99, 11.54, 44.62], [3.42, 9.86, 44.59], [2.23, 7.27, 43.81], [3.64, 12.17, 43.79], [4.41, 8.16, 43.22], [1.97, 9.85, 42.73], [4.66, 10.74, 42.13], [1.19, 12.68, 42.14], [0.97, 8.13, 41.34], [3.41, 13.3, 41.3], [2.23, 10.69, 40.51], [3.64, 8.75, 40.49], [4.41, 11.58, 39.92], [1.97, 13.27, 39.42], [4.66, 7.32, 38.83], [1.19, 9.26, 38.84], [0.97, 11.55, 38.04], [3.41, 9.88, 38.0], [2.23, 7.27, 37.21], [3.64, 12.17, 37.19], [4.41, 8.16, 36.61], [1.97, 9.85, 36.12], [4.66, 10.74, 35.52], [1.19, 12.68, 35.54], [0.97, 8.13, 34.73], [3.41, 13.3, 34.69], [2.23, 10.69, 33.9], [3.64, 8.75, 33.88], [4.41, 11.58, 33.31], [1.97, 13.27, 32.82], [4.66, 7.32, 32.22], [1.19, 9.26, 32.24], [0.97, 11.56, 31.41], [3.4, 9.9, 31.39], [2.2, 7.31, 30.66], [3.66, 12.21, 30.57], [4.44, 8.15, 30.02], [1.94, 9.98, 29.5], [4.56, 10.65, 28.89], [1.22, 12.74, 28.85], [1.04, 8.28, 28.16], [3.57, 13.32, 28.29], [2.01, 10.85, 27.18], [3.48, 8.81, 27.6], [4.65, 11.86, 26.81]], "relaxed_positions_A": [[3.54, 5.48, 6.76], [3.81, 0.56, 8.73], [1.81, 3.47, 7.56], [4.76, 1.62, 8.03], [2.73, 4.82, 7.88], [2.3, 0.99, 8.58], [1.65, 5.86, 8.67], [1.31, 2.27, 8.45], [3.58, 4.31, 9.24], [1.1, 2.71, 10.01], [3.59, 4.7, 10.77], [4.15, 0.84, 10.68], [4.59, 5.97, 11.05], [0.17, 2.24, 11.2], [2.18, 5.14, 11.4], [4.02, 3.39, 11.63], [1.16, 6.33, 11.62], [1.11, 1.92, 12.46], [1.11, 6.65, 13.2], [1.13, 2.18, 14.05], [4.11, 5.11, 14.2], [2.09, 3.44, 14.37], [0.17, 6.4, 14.49], [4.53, 2.52, 14.6], [1.67, 0.85, 14.78], [3.57, 3.78, 14.92], [1.11, 6.16, 15.78], [3.54, 4.04, 16.52], [1.13, 6.42, 17.37], [1.67, 2.51, 17.52], [4.53, 0.84, 17.7], [2.61, 3.8, 17.81], [4.53, 6.76, 17.93], [1.67, 5.08, 18.1], [1.13, 1.18, 18.25], [3.54, 3.55, 19.1], [1.11, 1.44, 19.84], [3.61, 3.85, 20.68], [1.77, 6.79, 20.97], [4.57, 5.12, 20.99], [0.13, 1.19, 21.11], [2.11, 4.16, 21.17], [4.14, 2.51, 21.4], [1.18, 5.41, 21.56], [0.9, 0.84, 22.48], [1.17, 5.52, 23.16], [0.97, 1.18, 24.06], [3.95, 4.05, 23.96], [1.99, 2.42, 24.2], [0.06, 5.29, 24.28], [4.43, 1.61, 24.75], [4.07, 6.62, 24.52], [3.34, 2.88, 24.96], [0.77, 4.94, 25.73], [1.11, 12.32, 6.76], [1.37, 7.4, 8.73], [4.25, 10.31, 7.56], [2.32, 8.46, 8.03], [0.29, 11.66, 7.88], [4.74, 7.83, 8.58], [4.08, 12.7, 8.67], [3.75, 9.11, 8.45], [1.14, 11.15, 9.24], [3.54, 9.55, 10.01], [1.16, 11.54, 10.77], [1.71, 7.68, 10.68], [2.15, 12.81, 11.05], [2.61, 9.08, 11.2], [4.62, 11.98, 11.4], [1.58, 10.23, 11.63], [3.6, 13.17, 11.62], [3.54, 8.76, 12.46], [3.54, 13.49, 13.2], [3.57, 9.02, 14.05], [1.67, 11.96, 14.2], [4.53, 10.28, 14.37], [2.61, 13.24, 14.49], [2.09, 9.36, 14.6], [4.11, 7.69, 14.78], [1.13, 10.62, 14.92], [3.54, 13.0, 15.78], [1.11, 10.88, 16.52], [3.57, 13.26, 17.37], [4.11, 9.35, 17.52], [2.09, 7.68, 17.7], [0.17, 10.64, 17.81], [2.09, 13.6, 17.93], [4.11, 11.92, 18.1], [3.57, 8.02, 18.25], [1.11, 10.39, 19.1], [3.54, 8.28, 19.84], [1.09, 10.68, 20.69], [4.03, 13.62, 20.74], [2.03, 11.96, 20.98], [2.66, 8.12, 21.19], [4.47, 11.03, 21.21], [1.64, 9.36, 21.4], [3.51, 12.3, 21.51], [3.66, 8.08, 22.45], [3.45, 12.6, 23.1], [3.66, 8.11, 24.08], [1.58, 10.94, 24.02], [4.64, 9.21, 24.73], [2.51, 12.22, 24.36], [2.17, 8.42, 24.61], [1.59, 13.52, 24.76], [1.29, 9.72, 25.12], [3.5, 11.68, 25.56], [2.06, 2.87, 49.28], [4.65, 3.67, 48.68], [1.11, 5.68, 48.63], [1.11, 1.13, 47.91], [3.48, 6.18, 47.92], [2.22, 3.74, 47.09], [3.66, 1.7, 47.36], [4.43, 4.52, 46.51], [2.01, 6.36, 46.08], [4.65, 0.4, 45.47], [1.23, 2.27, 45.48], [1.0, 4.63, 44.66], [3.43, 2.95, 44.63], [2.24, 0.35, 43.86], [3.65, 5.25, 43.84], [4.42, 1.25, 43.26], [1.98, 2.93, 42.77], [4.67, 3.82, 42.17], [1.2, 5.77, 42.19], [0.98, 1.21, 41.38], [3.42, 6.38, 41.34], [2.24, 3.77, 40.55], [3.65, 1.83, 40.53], [4.42, 4.67, 39.96], [1.98, 6.35, 39.47], [4.67, 0.4, 38.87], [1.2, 2.35, 38.89], [0.98, 4.63, 38.08], [3.42, 2.96, 38.04], [2.24, 0.35, 37.25], [3.65, 5.25, 37.23], [4.42, 1.25, 36.66], [1.98, 2.93, 36.16], [4.67, 3.82, 35.57], [1.2, 5.77, 35.58], [0.98, 1.21, 34.78], [3.42, 6.38, 34.74], [2.24, 3.77, 33.95], [3.65, 1.83, 33.93], [4.42, 4.67, 33.35], [1.98, 6.35, 32.86], [4.67, 0.4, 32.26], [1.2, 2.35, 32.28], [0.99, 4.65, 31.48], [3.45, 2.98, 31.4], [2.22, 0.37, 30.7], [3.69, 5.3, 30.6], [4.47, 1.23, 30.04], [2.09, 3.01, 29.52], [4.84, 3.89, 28.94], [1.26, 5.9, 28.87], [1.12, 1.34, 28.19], [3.5, 6.52, 28.3], [2.49, 3.74, 27.17], [3.69, 1.79, 27.52], [4.47, 4.94, 26.92], [2.06, 9.71, 49.28], [4.65, 10.51, 48.68], [1.11, 12.52, 48.63], [1.11, 7.97, 47.91], [3.48, 13.02, 47.92], [2.22, 10.58, 47.09], [3.66, 8.54, 47.36], [4.43, 11.36, 46.51], [2.01, 13.2, 46.08], [4.65, 7.24, 45.47], [1.23, 9.11, 45.48], [1.0, 11.47, 44.66], [3.43, 9.79, 44.63], [2.24, 7.19, 43.86], [3.65, 12.09, 43.84], [4.42, 8.09, 43.26], [1.98, 9.77, 42.77], [4.67, 10.66, 42.17], [1.2, 12.61, 42.19], [0.98, 8.06, 41.38], [3.42, 13.22, 41.34], [2.24, 10.61, 40.55], [3.65, 8.67, 40.53], [4.42, 11.51, 39.96], [1.98, 13.19, 39.47], [4.67, 7.24, 38.87], [1.2, 9.19, 38.89], [0.98, 11.48, 38.08], [3.42, 9.8, 38.04], [2.24, 7.19, 37.25], [3.65, 12.09, 37.23], [4.42, 8.09, 36.66], [1.98, 9.77, 36.16], [4.67, 10.66, 35.57], [1.2, 12.61, 35.58], [0.98, 8.06, 34.78], [3.42, 13.22, 34.74], [2.24, 10.61, 33.95], [3.65, 8.67, 33.93], [4.42, 11.51, 33.35], [1.98, 13.19, 32.86], [4.67, 7.24, 32.26], [1.2, 9.19, 32.28], [0.98, 11.48, 31.45], [3.41, 9.82, 31.42], [2.22, 7.22, 30.7], [3.67, 12.14, 30.61], [4.44, 8.09, 30.06], [1.97, 9.95, 29.52], [4.56, 10.66, 28.91], [1.21, 12.71, 28.89], [1.04, 8.24, 28.22], [3.56, 13.29, 28.32], [2.01, 10.81, 27.21], [3.5, 8.78, 27.59], [4.65, 11.87, 26.81]], "largest_force_eV_per_A": 0.049}, "notes_on_the_results": {"warnings": ["The slab of SiO₂ carries a field, by which its levels are put 0.87 eV higher at the interface than in its middle. The values are less sure for that.", "Alone, the slab of SiO₂ has states deep in its gap, as a face that isn't fully reconstructed does. Its bare levels, the dipole and the work may therefore be far from a real surface's, and so may the line-up where the crystals hardly bond.", "Alone, the slab of OsSi has states deep in its gap, as a face that isn't fully reconstructed does. Its bare levels, the dipole and the work may therefore be far from a real surface's, and so may the line-up where the crystals hardly bond.", "The joined cell has next to no gap in r²SCAN, so the offsets depend on how the states there are filled.", "Alone, the slab of SiO₂ has rearranged, moving an atom of O by 1.9 Å. Its bare levels are that slab's, and the work is measured against it."]}, "run_times": ["structure search with the learned potential PET-MAD and D3 (220 atoms): 696 s on 16 vCPUs (AMD EPYC).", "r²SCAN+rVV10 potentials and edges of a bulk crystal in our DFT code, 2 runs (8 to 9 atoms): 5 to 8 s each on 16 vCPUs (AMD EPYC).", "HSE06 band edges of a bulk crystal in our DFT code, 2 runs (8 to 9 atoms): 7 to 16 s each on 16 vCPUs (AMD EPYC).", "r²SCAN+rVV10 relaxation of a slab in our DFT code (220 atoms): 7,643 s on 16 vCPUs (AMD EPYC).", "r²SCAN+rVV10 relaxation of a slab in our DFT code (220 atoms): 5,732 s on 16 vCPUs (AMD EPYC).", "r²SCAN+rVV10 single point of a slab in our DFT code (220 atoms): 4,696 s on 16 vCPUs (AMD EPYC).", "r²SCAN+rVV10 relaxation of a slab in our DFT code, 2 runs (108 to 112 atoms): 65 to 293 s each on 16 vCPUs (AMD EPYC).", "r²SCAN+rVV10 single point of a slab in our DFT code, 2 runs (108 to 112 atoms): 48 to 75 s each on 16 vCPUs (AMD EPYC, Intel Xeon)."]}